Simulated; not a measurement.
{"subject": "a clean grain boundary", "material": "RhAl (CsCl type)", "boundary": "Σ51 (117)[1-10] symmetric tilt boundary", "method": "Plane-wave PAW DFT in our DFT code, at 0 K, without vibrations or spin–orbit coupling. The cell is a periodic bicrystal of 120 atoms, with two equivalent boundaries about 13 Å apart. r²SCAN relaxed its atoms (to 0.01 eV/Å, from a shaken start in place of the program's test for saddles) and its third vector, with the other two held at r²SCAN's bulk lattice. The boundary's energy is the bicrystal's excess over the perfect crystal, on the same k-points in the plane. The work of separation is the energy to part one boundary into two faces in the same repeat, so it has no plastic work and no larger reconstruction. The faces are as the cut leaves them, and may keep part of the boundary. r²SCAN relaxed the faces on a coarser mesh, and their energy is on the bicrystal's. The values in PBEsol and RPBE are single points on r²SCAN's structures, scaled evenly to each method's own bulk volume. The bicrystal's mesh has 56 k-points, a Gaussian smearing of 0.15 eV is extrapolated to none, and the smooth cutoff's middle is 450 eV in r²SCAN, 450 eV in PBEsol and 450 eV in RPBE. The search for lower electronic states was on for these energies.", "search": "Potentials only proposed the structures. 618 trials, many with annealing, varied the grains' slide and the boundary's number of atoms, in repeats of up to 2 coincidence cells, at the crystal's own composition. Most ran on the learned potential NEP89, and the learned potential PET-MAD ranked the best. The first two searches, which were independent, ended on the same energy. r²SCAN relaxed 6 candidates, and this is the lowest that ended soundly, or the simplest within 0.003 J/m² plus 0.7% of it. The cut is the weakest that the potential found among 110 flat and wavy ones, with the two weakest compared in r²SCAN.", "lab_check": "Our energies of conducting compounds' boundaries have no lab check, as we found no usable measurement.", "our_tests": "These are of samples from all our crystals. Of 62 boundaries searched again, about three times as long and from other seeds, 4 fell by 3 to 5% in energy and no other by over 1%. In 30, grains 1.7 times as thick changed the energy by 1.3% on average (at most 6.5%), and the excess volume by 0.03 Å (10% of its mean). Relaxing 13 again, with no symmetry and the program's own tolerances and test for saddles, left 12 within 0.5%, while one grain of the other transformed. On six, VASP's r²SCAN was within 3% of our DFT code's in the work of separation, and in the energy within 4%, or 0.003 J/m² for a twin of 0.02.", "doubts": ["Its work of separation is an upper bound, as a larger repeat or a further search may find a weaker cut."], "geometry": {"relation": "The upper grain is the lower one turned by 180° about the boundary's normal.", "disorientation_deg": 22.8, "lower_grain's_directions": {"x": "[1-10]", "y": "[77-2]"}, "r²SCAN_lattice_constants_A": [2.979, 2.979, 2.979], "in_series": ["symmetric tilt about [1-10], at 22.8° (the tilt angle, which is 0° on (001))"]}, "boundary_energy_J_m2": {"r²SCAN": 1.336, "PBEsol": 1.297, "RPBE": 1.124}, "work_of_separation_J_m2": {"r²SCAN": 3.69, "PBEsol": 3.91, "RPBE": 3.06}, "agreement": "The methods agree on the sign of the boundary's energy, and span 16% of r²SCAN's value. The methods agree on the sign of the work of separation, and span 23% of r²SCAN's value.", "r²SCAN_form": {"about": "A bond joins unlike atoms within 3.22 Å, so any between like atoms go uncounted. An atom is disturbed if its nearest shells, of twelve or more atoms, lie, as a root mean square, over a tenth of the shortest bond from their places in either grain. A hole's radius is the distance from its middle to the nearest nucleus. Counts are for one boundary.", "excess_volume_A3_per_A2": 0.36, "repeat_in_coincidence_cells": 1, "repeat's_area_A2": 63.4, "the_boundary's_plane_is": "no mirror or glide plane", "disturbed_atoms_per_nm2": 34.7, "net_bonds_missing_per_nm2": 6.3, "bonds_cut_in_separation_per_nm2": 37.9, "shortest_distances_A": {"bicrystal": {"Al–Al": 2.6, "Al–Rh": 2.42, "Rh–Rh": 2.69}, "bulk": {"Al–Al": 2.98, "Al–Rh": 2.58, "Rh–Rh": 2.98}}, "roomiest_hole's_radius_A": {"bicrystal": 2.14, "bulk": 1.67}}, "r²SCAN_sites": {"about": "The 12 most disturbed of the boundary's unlike sites, and then the bulk's.", "columns": ["element", "height_over_the_boundary_A", "in_each_repeat", "bonds", "shortest_bond_A", "mean_bond_A", "voronoi_volume_A3", "bader_charge_e"], "rows": [["Rh", -0.88, 1, 7, 2.42, 2.47, 12.5, -2.81], ["Rh", 0.5, 1, 7, 2.44, 2.5, 12.9, -2.74], ["Al", -0.84, 1, 7, 2.46, 2.51, 13.2, 2.04], ["Al", 0.43, 1, 7, 2.43, 2.49, 12.8, 2.08], ["Al", 0.88, 1, 8, 2.47, 2.84, 16.9, 1.78], ["Al", -1.17, 1, 8, 2.45, 2.8, 16.5, 1.85], ["Rh", -1.52, 1, 8, 2.46, 2.75, 15.8, -1.64], ["Rh", 1.08, 1, 8, 2.43, 2.71, 15.2, -1.67], ["Al", 0.57, 1, 8, 2.62, 2.7, 14.8, 1.89], ["Al", -0.93, 1, 8, 2.58, 2.65, 14.2, 1.99], ["Al", -2.15, 1, 7, 2.47, 2.54, 13.4, 2.1], ["Al", 1.8, 1, 7, 2.5, 2.56, 13.8, 2.08], ["Rh", "bulk", null, 8, 2.58, 2.58, 13.2, -2.15], ["Al", "bulk", null, 8, 2.58, 2.58, 13.2, 2.15]]}, "r²SCAN_other_forms": [{"repeat_in_coincidence_cells": 2, "boundary_energy_J_m2": 1.466, "excess_volume_A3_per_A2": 0.4}, {"repeat_in_coincidence_cells": 2, "boundary_energy_J_m2": 1.549, "excess_volume_A3_per_A2": 0.43}], "r²SCAN_structure": {"about": "The relaxed bicrystal, in Cartesian Å. One boundary lies at z = 12.88, and the other at about 0.", "cell": [[4.212, 0.0, 0.0], [2.106, 15.041, 0.0], [0.0, 0.0, 25.755]], "atoms": ["Al 3.16 10.87 0.43", "Rh 3.16 4.46 0.50", "Al 5.27 13.01 0.54", "Al 1.05 0.11 0.57", "Rh 1.05 6.55 0.58", "Al 3.16 2.02 0.88", "Rh 3.16 8.53 1.08", "Rh 5.27 10.63 1.79", "Al 1.05 4.09 1.80", "Rh 3.16 12.77 2.02", "Al 3.16 6.25 2.15", "Rh 5.27 14.84 2.23", "Al 5.27 8.25 2.51", "Rh 1.05 1.75 2.68", "Al 3.16 10.30 3.11", "Rh 3.16 3.81 3.23", "Al 5.27 12.45 3.46", "Rh 1.05 5.91 3.60", "Al 3.16 14.52 3.79", "Rh 3.16 7.96 4.07", "Al 3.16 1.47 4.17", "Rh 5.27 10.02 4.57", "Al 1.05 3.49 4.63", "Rh 3.16 12.12 4.92", "Al 3.16 5.58 5.05", "Rh 5.27 14.18 5.28", "Al 5.27 7.67 5.52", "Rh 1.05 1.15 5.73", "Al 3.16 9.74 5.99", "Rh 3.16 3.20 6.11", "Al 5.27 11.81 6.39", "Rh 1.05 5.30 6.49", "Al 3.16 13.85 6.80", "Rh 3.16 7.36 6.96", "Al 3.16 0.84 7.19", "Rh 5.27 9.42 7.46", "Al 1.05 2.91 7.58", "Rh 3.16 11.51 7.83", "Al 3.16 5.00 7.96", "Rh 5.27 13.56 8.27", "Al 1.05 7.06 8.46", "Rh 1.05 0.52 8.69", "Al 3.16 9.12 8.90", "Rh 3.16 2.58 9.02", "Al 5.27 11.24 9.33", "Rh 1.05 4.71 9.33", "Rh 3.16 6.78 9.91", "Al 3.16 13.26 9.91", "Al 3.16 0.19 10.23", "Rh 5.27 8.76 10.39", "Al 1.05 2.22 10.47", "Rh 3.16 10.87 10.65", "Al 3.16 4.44 10.72", "Rh 5.27 12.99 11.36", "Al 1.05 6.52 11.71", "Rh 3.16 14.98 11.88", "Rh 3.16 2.03 11.94", "Al 3.16 8.43 11.95", "Rh 1.05 4.09 12.00", "Al 5.27 10.62 12.04", "Al 3.16 4.17 13.31", "Rh 3.16 10.58 13.38", "Al 1.05 2.03 13.42", "Al 5.27 14.93 13.45", "Rh 5.27 8.49 13.46", "Al 3.16 13.02 13.75", "Rh 3.16 6.51 13.96", "Rh 1.05 4.41 14.67", "Al 5.27 10.95 14.68", "Rh 3.16 2.27 14.90", "Al 3.16 8.79 15.03", "Rh 1.05 0.20 15.11", "Al 1.05 6.79 15.39", "Rh 5.27 13.29 15.56", "Al 3.16 4.74 15.98", "Rh 3.16 11.24 16.11", "Al 1.05 2.59 16.33", "Rh 5.27 9.13 16.48", "Al 3.16 0.53 16.67", "Rh 3.16 7.08 16.95", "Al 3.16 13.58 17.05", "Rh 1.05 5.02 17.45", "Al 5.27 11.55 17.51", "Rh 3.16 2.92 17.79", "Al 3.16 9.46 17.93", "Rh 1.05 0.86 18.16", "Al 1.05 7.37 18.39", "Rh 5.27 13.89 18.60", "Al 3.16 5.30 18.87", "Rh 3.16 11.84 18.99", "Al 1.05 3.23 19.27", "Rh 5.27 9.74 19.37", "Al 3.16 1.19 19.68", "Rh 3.16 7.68 19.84", "Al 3.16 14.20 20.07", "Rh 1.05 5.62 20.33", "Al 5.27 12.13 20.45", "Rh 3.16 3.53 20.71", "Al 3.16 10.04 20.83", "Rh 1.05 1.49 21.15", "Al 5.27 7.98 21.34", "Rh 5.27 14.53 21.57", "Al 3.16 5.93 21.78", "Rh 3.16 12.46 21.89", "Al 1.05 3.80 22.20", "Rh 5.27 10.33 22.21", "Al 3.16 1.78 22.79", "Rh 3.16 8.27 22.79", "Al 3.16 14.85 23.11", "Rh 1.05 6.29 23.27", "Al 5.27 12.82 23.35", "Rh 3.16 4.17 23.53", "Al 3.16 10.60 23.60", "Rh 1.05 2.05 24.24", "Al 5.27 8.52 24.59", "Rh 3.16 0.06 24.76", "Rh 3.16 13.01 24.82", "Al 3.16 6.61 24.82", "Rh 5.27 10.95 24.87", "Al 1.05 4.42 24.92"]}, "run_times": ["search for the boundary's low forms, on the learned potential NEP89 (in LAMMPS) and the learned potential PET-MAD, 2 runs: 582 to 923 s each on 16 vCPUs (AMD EPYC).", "r²SCAN relaxation of the bulk, in our DFT code (2 atoms): 17 s on 16 vCPUs (AMD EPYC).", "r²SCAN relaxation of one form of the boundary, with single points of it and of the perfect crystal, in our DFT code, 3 runs (116 to 124 atoms): 294 to 428 s each on 16 vCPUs (AMD EPYC).", "r²SCAN relaxation of one form of the boundary, with single points of it and of the perfect crystal, in our DFT code, 3 runs (224 to 244 atoms): 419 to 602 s each on 32 vCPUs (AMD EPYC).", "r²SCAN single points of the bicrystal and the perfect crystal, in our DFT code, 3 runs (120 to 244 atoms): 1,581 to 3,026 s each on 32 vCPUs (AMD EPYC, Intel Xeon).", "search for the weakest cut, on the learned potential PET-MAD (120 atoms): 68 s on 16 vCPUs (AMD EPYC).", "r²SCAN relaxation and single point of the cleaved cell, in our DFT code, 2 runs (120 atoms): 1,224 to 3,378 s each on 32 vCPUs (AMD EPYC).", "PBEsol relaxation of the bulk, in our DFT code (2 atoms): 13 s on 16 vCPUs (AMD EPYC).", "PBEsol single points of the bicrystal and the perfect crystal, in our DFT code (62 atoms): 1,042 s on 16 vCPUs (AMD EPYC).", "PBEsol single point of the cleaved cell, in our DFT code (120 atoms): 634 s on 32 vCPUs (AMD EPYC).", "RPBE relaxation of the bulk, in our DFT code (2 atoms): 14 s on 16 vCPUs (AMD EPYC).", "RPBE single points of the bicrystal and the perfect crystal, in our DFT code (120 atoms): 593 s on 16 vCPUs (AMD EPYC).", "RPBE single point of the cleaved cell, in our DFT code (120 atoms): 349 s on 32 vCPUs (AMD EPYC)."]}